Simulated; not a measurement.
{"property": "local vibrational modes of a defect", "host": "monoclinic HfO₂", "formula": "HfO2", "defect": "In on a site of Hf paired with N on a site of O", "symbol": "In_Hf–N_O", "charge": "+4", "space_group_of_the_host": "P2_1/c", "series": ["Local modes of N on a site of O paired with another defect, in monoclinic HfO₂", "Local modes of In_Hf–N_O in monoclinic HfO₂, by charge", "Local modes of In_Hf–N_O(+4) across hosts"], "method": "Every value is calculated by DFT, and not measured, in the plane-wave PAW program VASP 6.6.1, and is in the meta-GGA r²SCAN unless it's under another method's name. The cell has 96 sites, on the lattice of r²SCAN in our DFT code, with one mean-value k-point, a cutoff of 500 eV and the PAW files Hf_sv_GW, In_d, N_GW_new and O_GW_new. Its charge has a uniform background, and its forces no correction for that. Each run began with a rough one in PBEsol, from neutral atoms, whose mismatch in charge can set off a BRMIX warning there. The form and spin that it starts from were the lowest at this charge in HSE06, in a search of many sites, shapes and spins in our DFT code, on an earlier build, in which this charge is stable for some Fermi levels. That leaves out states whose carrier spreads into the host's bands. Such a search misses a lower form in about 4% of cases. r²SCAN relaxed that start, and moved the light atom (N#1) by ±0.02 Å along three axes. The other force constants began as the perfect supercell's in r²SCAN, with guessed springs for new bonds. Those that a local mode needs were then calculated, by further moves along it, until at least 95% of it lay along calculated moves. That analysis is by our own code. To compare methods, the screened hybrid HSE06 and the GGAs PBEsol and RPBE were each set to relax the defect in that cell, and to move it there along the highest of those modes, up to three (only the highest of a degenerate set), allowing for a small change in their shape. All keep that one lattice. Each method's own would change its values. There is no dispersion term, spin–orbit coupling, temperature or zero-point expansion of the lattice.", "lab_check": "For modes of heavier atoms, r²SCAN passed a check against 45 measured lines in semiconductors, with none in an oxide. It found no mode for one. Its harmonic values of the rest were 2.0% off on average and 9% at worst, and its changes between defects in one host were 8% off, with the right sign in 269 of the 270 that were over 3%. HSE06 was about 2% off, and PBEsol and RPBE 3 to 4% too low. Over both H and heavier atoms, 45 isotope shifts were 4.6% off. Most of the measured lines were read in abstracts, reviews and tables, and no mode in a gap of the host's bands was among them.", "known_error": "In 95 defects in oxides, nitrides and other crystals with wide gaps, a cell of about twice this size changed local modes by 0.5% on average and 2.6% at most, but for one that relaxed otherwise. A 2×2×2 k-mesh changed those of about 120 defects by 0.2% on average and 3% at most. Harder PAW files at 950 eV changed 115 defects' modes by 0.5% on average and 7% at most. Moving every atom changed three defects' by at most 0.2%. A mode near a band's edge can count as local in one cell and not in another, and one can be missed if it's weakly localised, above all in a gap, or if it lies mostly on a displaced neighbour. Under 1,000 cm⁻¹ HSE06's values, which come from its forces, are now and then rough. ", "definitions": "A local mode here lies outside the perfect crystal's phonon bands (over 1% above their top, or in a gap and 2.5% clear of them), and has at least 30% of its kinetic energy on the light atoms and their neighbours. The defect's other atoms may have modes of their own, which are given apart, and only where they were calculated and lie over 2% above the bands. The point group is that of the atoms within about 3 Å of the defect, to 0.05 Å. Modes that it makes degenerate are given as one, at their mean, since the cell's shape and its k-points can split them, and can lower the point group too. Wavenumbers are harmonic unless they're called anharmonic, and are for each element's commonest isotope. Whether a mode shows in infrared absorption or Raman scattering isn't calculated. A light atom's force constants and own wavenumbers are with every other atom held, along its three principal axes, and aren't lines of a spectrum. Its quartiles are those of the wavenumbers among which its kinetic energy along that axis is shared once all atoms move. Inside the host's bands these are rough, since they rest mostly on the perfect crystal's force constants, and are no sharp lines. A small v is a vacancy.", "notes": ["In the search r²SCAN preferred a somewhat different structure, so in r²SCAN this one may be metastable."], "structure_in_r²SCAN": {"shape": "One In lies on a 7-fold site of Hf, with 6 O at 2.06 to 2.30 Å. One N lies between the sites, with 2 O at 1.25 to 1.29 Å and 2 Hf at 2.47 to 2.70 Å. A 3-fold site of O is empty, 2.31 Å from the In and 2.21 Å from the N. Those two atoms are 3.04 Å apart. Of the host's other atoms, these have drawn apart: Hf–O from 2.14 to 2.83 Å.", "point_group": "C1", "atoms_Å": {"N#1": "0.000 0.000 0.000", "O#2": "0.316 -0.891 -0.817", "O#3": "0.609 1.097 -0.283", "Hf#4": "-1.457 -0.193 1.983", "Hf#5": "2.383 0.049 -1.272", "In#6": "-0.997 -2.775 -0.761"}, "largest_force_left_eV/Å": 0.009}, "electrons_in_r²SCAN": {"net_spin_μB": 0, "least_gap_within_one_spin_at_the_k_point_eV": 1.23, "energies_of_other_net_spins_above_it_unrelaxed_eV": {"2 μB": 1.77}}, "top_of_the_host's_phonon_bands_in_r²SCAN": "820 cm⁻¹, from the force constants of a perfect cell of 144 sites. Those lack the long-range field of the longest longitudinal optical waves, which may lie higher, or in a gap. Without that field a gap among the optical bands can also close, and a mode in it then isn't listed.", "local_modes": [{"r²SCAN_wavenumber_cm⁻¹": 1334, "degeneracy": 1, "lies": "63% above the host's phonon bands", "motion": "It mainly stretches O#2–N#1.", "shares_of_its_kinetic_energy": {"N#1": 0.57, "O#2": 0.41}, "moves_for_a_longest_of_1": {"N#1": "-0.42 0.50 0.75", "O#2": "0.23 -0.54 -0.54", "O#3": "0.11 0.09 -0.09"}, "changes_of_bonds_with_those_moves": {"N#1–O#2": 1.75, "N#1–Hf#4": -0.82, "N#1–Hf#5": 0.72}, "isotopes_in_r²SCAN": [{"change": "¹⁵N in place of ¹⁴N at N#1", "wavenumber_cm⁻¹": 1309, "shift_cm⁻¹": -25.2}, {"change": "¹⁸O in place of ¹⁶O at O#2", "wavenumber_cm⁻¹": 1303, "shift_cm⁻¹": -30.4}], "by_method_cm⁻¹": {"r²SCAN": 1334, "HSE06": 1473, "PBEsol": 1316, "RPBE": 1287}, "methods'_range_as_%_of_their_mean": 13.7}, {"r²SCAN_wavenumber_cm⁻¹": 1173, "degeneracy": 1, "lies": "43% above the host's phonon bands", "motion": "It mainly stretches O#3–N#1.", "shares_of_its_kinetic_energy": {"N#1": 0.63, "O#3": 0.34}, "moves_for_a_longest_of_1": {"N#1": "-0.51 -0.83 0.21", "O#2": "0.06 0.14 0.00", "O#3": "0.36 0.54 -0.20"}, "changes_of_bonds_with_those_moves": {"N#1–O#2": -0.41, "N#1–O#3": 1.68, "N#1–Hf#4": -0.54, "N#1–Hf#5": 0.57}, "isotopes_in_r²SCAN": [{"change": "¹⁵N in place of ¹⁴N at N#1", "wavenumber_cm⁻¹": 1148, "shift_cm⁻¹": -24.9}, {"change": "¹⁸O in place of ¹⁶O at O#3", "wavenumber_cm⁻¹": 1151, "shift_cm⁻¹": -21.8}], "by_method_cm⁻¹": {"r²SCAN": 1173, "HSE06": 1313, "PBEsol": 1156, "RPBE": 1122}, "methods'_range_as_%_of_their_mean": 16.0}, {"r²SCAN_wavenumber_cm⁻¹": 892, "degeneracy": 1, "lies": "9% above the host's phonon bands", "shares_of_its_kinetic_energy": {"O#2": 0.43, "O#3": 0.43, "N#1": 0.12}, "moves_for_a_longest_of_1": {"N#1": "0.35 -0.02 -0.44", "O#2": "-0.38 -0.93 0.01", "O#3": "-0.04 0.87 0.48"}, "changes_of_bonds_with_those_moves": {"N#1–O#2": 0.16, "N#1–O#3": 0.38, "N#1–Hf#4": 0.57, "N#1–Hf#5": -0.52}, "isotopes_in_r²SCAN": [{"change": "¹⁵N in place of ¹⁴N at N#1", "wavenumber_cm⁻¹": 889, "shift_cm⁻¹": -3.9}], "by_method_cm⁻¹": {"r²SCAN": 892, "HSE06": 924, "PBEsol": 867, "RPBE": 862}, "methods'_range_as_%_of_their_mean": 7.1}], "light_atoms_in_r²SCAN": [{"atom": "N#1", "neighbours_Å": {"O#2": 1.25, "O#3": 1.286, "Hf#4": 2.468, "Hf#5": 2.702}, "principal_axes": [{"axis": "-0.45 0.48 0.76", "force_constant_eV/Å²": 57.2, "own_wavenumber_cm⁻¹": 1054, "quartiles_cm⁻¹": [310, 1330, 1330]}, {"axis": "0.53 0.82 -0.20", "force_constant_eV/Å²": 47.8, "own_wavenumber_cm⁻¹": 963, "quartiles_cm⁻¹": [320, 1170, 1170]}, {"axis": "0.72 -0.31 0.62", "force_constant_eV/Å²": 11.0, "own_wavenumber_cm⁻¹": 462, "quartiles_cm⁻¹": [340, 500, 530]}]}], "bonds_by_method_Å": {"mean from N#1 to O#2 and O#3": {"r²SCAN": 1.268, "HSE06": 1.247, "PBEsol": 1.275, "RPBE": 1.283}}, "host_crystal": {"primitive_cell_Å": ["5.1136 0.0000 -0.0068", "0.0000 5.1816 0.0000", "-0.8647 0.0000 5.2237"], "supercell_matrices": {"96 sites": [[0, 0, -2], [2, 0, 1], [-1, -2, 0]]}}, "run_times": ["r²SCAN relaxation, force constants and local modes, in VASP, in the small cell (96 atoms): 2,591 s on 16 vCPUs (AMD EPYC).", "HSE06 relaxation and displacements, in VASP, in the small cell (96 atoms): 7,050 s on 32 vCPUs (AMD EPYC).", "PBEsol relaxation and displacements, in VASP, in the small cell (96 atoms): 1,328 s on 16 vCPUs (AMD EPYC).", "RPBE relaxation and displacements, in VASP, in the small cell (96 atoms): 1,598 s on 16 vCPUs (AMD EPYC).", "r²SCAN single point at another spin, in VASP, in the small cell (96 atoms): 291 s on 32 vCPUs (AMD EPYC)."]}